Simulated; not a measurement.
{"formula": "TiSiTe6", "space_group": "C2/m", "property": "band gap", "method": {"name": "HSE06, without phonons or spin–orbit coupling, but for the values that name the coupling", "program": "dft", "known_error": "In our tests on 27 semiconductors to which it gave under 1 eV, HSE06 missed the measured gap by 0.2 eV on average."}, "notes": ["HSE06's band edges were sought on its k-mesh, at points where the ground state's bands lie at or near their edges, and where its own levels pointed to a narrower gap. So a place that symmetry doesn't fix is usually taken from those bands, and is only rough.", "The change that spin–orbit coupling makes to the gap is from HSE06 made self-consistent with it.", "In our tests on 16 gaps under 4 eV, HSE06 with the coupling was 0.2 eV narrower than measured on average, and it can be 1 eV narrower in an ionic crystal.", "Coordinates of k are in the reciprocal axes of the conventional cell."], "values": {"band_gap_eV": 0.56, "gap_type": "indirect", "valence_top_at": "zone-boundary point k = (0, 0, 0.5)", "conduction_bottom_at": "near k = (0.98, 0.18, −0.48)", "least_direct_gap_eV": 0.72, "least_direct_gap_at": "zone-boundary point k = (0, 0, 0.5)", "band_gap_with_spin_orbit_eV": 0.48, "least_direct_gap_with_spin_orbit_eV": 0.57}, "structure": {"cell": {"a": 14.241, "b": 3.902, "c": 17.436, "beta": 104.53}, "sites": [["Ti", "4i", 0.2327, 0, 0.2626], ["Si", "4i", 0.222, 0, 0.4077], ["Te", "4i", 0.0863, 0, 0.1183], ["Te", "4i", 0.1317, 0, 0.6505], ["Te", "4i", 0.1859, 0, 0.8187], ["Te", "4i", 0.3461, 0, 0.98], ["Te", "4i", 0.3696, 0, 0.5359], ["Te", "4i", 0.4182, 0, 0.7425]], "relaxed_in": "r²SCAN+rVV10", "starting_structure": "a guess, made by putting other elements into another crystal's structure, and relaxing or resizing it with learned potentials"}, "ground_state": {"method": "r²SCAN+rVV10", "program": "dft", "energy_above_hull_meV_per_atom": 28, "band_gap_eV": 0.38, "band_gap_with_spin_orbit_eV": 0.33, "magnetic_order": "none"}, "run_times": {"this_property": ["HSE06 single point with band energies (16 atoms, 40 k-points, bands at 8 k-points): 43 s on 32 vCPUs (AMD EPYC).", "HSE06 single point with band energies (16 atoms, 12 k-points, bands at 3 k-points): 27 s on 16 vCPUs (AMD EPYC).", "HSE06 single point (16 atoms, 40 k-points): 32 s on 32 vCPUs (AMD EPYC).", "HSE06+SOC single point with band energies (16 atoms, 12 k-points, bands at 3 k-points): 2.0 min on 32 vCPUs (AMD EPYC).", "Together these used 1.8 vCPU-hours."]}}